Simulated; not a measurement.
{"property": "cleavage with guests", "host": "Cu", "host_structure": "fcc", "plane": "(1 0 0)", "guest": "S on Cu sites", "coverage": "3.92 per nm², which is 1 in 4 of the plane's own cells", "series": ["The cleavage of fcc Cu on (1 0 0), with guests on Cu sites, 1 in 4 cells", "The cleavage of fcc Cu on (1 0 0), with S on Cu sites"], "definition": "The guests lie in an ordered sheet at the cut. The work of separation is the energy to part the crystal at a cut, per unit area, and so is the sum of the two new faces' energies. The rigid one moves the two sides apart with no atom relaxed, and the traction is its slope with the opening. The relaxed work's change for each guest is the guest's energy on the new face less that in the crystal, which is the segregation energy in Rice and Wang's theory of embrittlement. A negative one weakens the crystal. The number of guests is fixed, as in a fast fracture, and every cell is neutral. The relaxed work takes them from their lowest form in the crystal to their lowest on a face, and the rigid one parts the crystal as it has relaxed around them. The rigid values are those of one cut. The cut one layer further along, or one that leaves the guests on the other half, can be weaker. Other defects of the same atoms in the crystal, such as an interstitial guest beside a vacancy, weren't searched, and may be lower. The z axis is the plane's normal, so a slab's upper face is (1 0 0).", "method": "r²SCAN in VASP 6.6.1 (a patched build), on 32 sites that are 14.3 Å thick, in a cell of 5.05 × 5.05 Å, with about 12.5 Å of vacuum once they're apart. The learned potential PET-MAD ranked the plane's cuts, of which r²SCAN's lowest was taken, and searched the clean faces for a reconstruction in this cell. It then relaxed the guest from the faces' outermost Cu sites, and from each sort of Cu site in the crystal, in 22 relaxations. r²SCAN relaxed the lowest forms, and every value and structure here is DFT's. In the crystal the plane's lattice and the cell's lean were held, and its height relaxed on the coarser mesh, so the traction at no opening isn't quite zero. The guest was given no moment of its own in its relaxations. Proposed forms in which a layer peels off, or a whole dense plane of a clean face slides onto other sites, were left out, since in a metastable crystal they begin another phase. The slab's middle, with 8 of its atoms, was held as in the crystal. The rest was relaxed on 36 k-points, and the energy is on 121 k-points, with Methfessel–Paxton smearing of 0.3 eV and, where its faces differ, a dipole correction. A relaxation had that only if the slab has a gap and its two vacuum levels differ by over 1 eV. The closed cell has the same points in the plane, and its cut was opened by lengthening its third vector, with fewer points along that as it opens, which can move the curve's tail by up to 3% of the work. All values are from plane waves to 600 eV and the PAW datasets Cu_GW and S_h. Stresses were corrected for the basis's Pulay stress. The clean cells were run without spin. PBEsol, RPBE and r²SCAN+rVV10 repeated the key energies, and the traction at r²SCAN's peak, as single points on its structures, strained to their own lattices, but for r²SCAN+rVV10, which is on r²SCAN's. The other functionals had the starting moments of r²SCAN's magnetic states, and tried no others. Bader's charges are from critic2. Neighbours are listed out to 3.08 Å, or to 1.22 times the nearest one's distance if that is more, and gaps are those on the k-mesh. There is no spin–orbit coupling, zero-point motion or temperature.", "known_errors": "On the cases calculated so far, the main method missed its check against published measurements, most of them taken from abstracts or at second hand: against solutes' measured enthalpies of segregation to elements' surfaces, the sign was right in 63 of 69. The size was off by 85% (0.33 eV) at the median of 30, and typically 1.7 times the measured one, and the order was right in 87% of the pairs whose measurements differ by over 30%. In a few tests, a finer k-mesh, a thicker slab or single points in a second code, our DFT code, moved a guest's change in the relaxed work by about 0.01 eV, or under 1% of its cell's work. A harder search of 9 random cases moved none by over 0.01 eV. Those forms are included, but a face, or a guest on a site, may have a lower one too. The changes in the rigid work and the traction depend far more on the guest's form, and on how it lies to the cut: with N in AlN, two equally low forms give the first as 0.0 and −1.0 eV. ", "change_in_the_relaxed_work_eV_per_guest": {"r2SCAN": -1.45, "PBEsol": -1.31, "RPBE": -1.19, "r2SCAN+rVV10": -1.49}, "agreement_on_that_change": "The methods agree on the sign. They span 0.3 eV, or 22% of their mean size.", "change_in_the_relaxed_work_percent": {"r2SCAN": -26.2, "PBEsol": -22.6, "RPBE": -28.4, "r2SCAN+rVV10": -22.9}, "change_in_the_rigid_work_eV_per_guest": {"r2SCAN": -1.37, "PBEsol": -1.24, "RPBE": -1.13, "r2SCAN+rVV10": -1.39}, "change_in_the_peak_traction_percent": {"r2SCAN": -26.8, "PBEsol": -22.3, "RPBE": -25.4, "r2SCAN+rVV10": -24.9}, "agreement_on_the_traction's_change": "The methods agree on the sign. They span 4.5 percentage points, or 18% of their mean size.", "relaxed_work_of_separation_J_per_m2": {"with_guests": {"r2SCAN": 2.57, "PBEsol": 2.82, "RPBE": 1.782, "r2SCAN+rVV10": 3.14}, "clean": {"r2SCAN": 3.48, "PBEsol": 3.64, "RPBE": 2.49, "r2SCAN+rVV10": 4.07}}, "peak_traction_GPa": {"with_guests": {"r2SCAN": 17.2, "PBEsol": 19.4, "RPBE": 13.6, "r2SCAN+rVV10": 19.0}, "clean": {"r2SCAN": 23.5, "PBEsol": 24.9, "RPBE": 18.2, "r2SCAN+rVV10": 25.2}}, "cut": {"bonds_broken_in_the_cell": "16 Cu–Cu of 2.53 Å", "outermost_atoms": "4 Cu on both faces", "gap_between_its_atomic_planes_ang": 1.79}, "perfect_crystal_r2SCAN": {"space_group": "Fm-3m (225)", "conventional_cell_to_which_the_indices_refer": {"a_ang": 3.573}, "atoms": [{"element": "Cu", "neighbours_ang": "12 Cu at 2.527", "bader_charge_e": 0.0}]}, "guest_in_the_crystal_r2SCAN": {"distance_from_the_cut's_middle_ang": 0.92, "neighbours_ang": "4 Cu at 2.527, 8 Cu at 2.583", "bader_charge_e": -0.72, "expansion_along_the_normal_on_the_coarser_mesh_ang": 0.16, "that_on_the_finer_mesh_estimated_from_its_remaining_stress_ang": 0.14, "starts_on_the_coarser_mesh": [{"start": "one of the search's", "ended": "as the one given"}], "structure": {"cell_ang": [[5.053, 0.0, 0.0], [0.0, 5.053, 0.0], [0.0, 0.0, 14.456]], "atoms_ang": ["Cu 1.276 1.276 0.946", "Cu 2.527 2.527 2.742", "Cu 3.788 3.788 4.537", "Cu 5.053 5.053 6.324", "Cu 6.319 6.319 8.111", "Cu 7.580 7.580 9.906", "Cu 8.831 8.831 11.703", "Cu 1.276 3.778 0.946", "Cu 2.527 5.053 2.739", "Cu 3.788 6.319 4.537", "Cu 5.053 7.580 6.324", "Cu 6.319 8.841 8.111", "Cu 7.580 10.107 9.910", "Cu 8.831 11.382 11.703", "Cu 10.107 12.634 13.552", "Cu 3.778 1.276 0.946", "Cu 5.053 2.527 2.739", "Cu 6.319 3.788 4.537", "Cu 7.580 5.053 6.324", "Cu 8.841 6.319 8.111", "Cu 10.107 7.580 9.910", "Cu 11.382 8.831 11.703", "Cu 12.634 10.107 13.552", "Cu 3.778 3.778 0.946", "Cu 5.053 5.053 2.762", "Cu 6.319 6.319 4.537", "Cu 7.580 7.580 6.324", "Cu 8.841 8.841 8.111", "Cu 10.107 10.107 9.887", "Cu 11.382 11.382 11.703", "Cu 12.634 12.634 13.552", "S 10.107 10.107 13.552"]}}, "guest_on_a_face_r2SCAN": {"face": "upper", "height_over_the_host's_outermost_atom_ang": 0.19, "neighbours_ang": "4 Cu at 2.534, 4 Cu at 2.654", "bader_charge_e": -0.74, "work_function_eV": {"upper_face": 4.44, "lower_face": 4.55}, "starts_on_the_coarser_mesh": [{"start": "one of the search's", "ended": "as the one given"}], "structure": {"cell_ang": [[5.053, 0.0, 0.0], [0.0, 5.053, 0.0], [0.0, 0.0, 25.0]], "atoms_ang": ["Cu 1.264 1.265 6.298", "Cu 2.526 2.527 8.028", "Cu 3.788 3.788 9.822", "Cu 5.053 5.053 11.610", "Cu 6.317 6.317 13.397", "Cu 7.580 7.580 15.206", "Cu 8.850 8.850 16.984", "Cu 1.264 3.789 6.298", "Cu 2.526 5.053 8.028", "Cu 3.788 6.318 9.822", "Cu 5.053 7.580 11.610", "Cu 6.317 8.843 13.397", "Cu 7.580 10.107 15.191", "Cu 8.850 11.364 16.984", "Cu 10.107 12.634 18.761", "Cu 3.788 1.265 6.298", "Cu 5.053 2.527 8.028", "Cu 6.318 3.788 9.822", "Cu 7.580 5.053 11.610", "Cu 8.843 6.317 13.397", "Cu 10.107 7.580 15.191", "Cu 11.363 8.850 16.984", "Cu 12.633 10.107 18.761", "Cu 3.788 3.789 6.298", "Cu 5.053 5.053 8.032", "Cu 6.318 6.318 9.822", "Cu 7.580 7.580 11.610", "Cu 8.843 8.843 13.397", "Cu 10.107 10.107 15.168", "Cu 11.363 11.364 16.984", "Cu 12.633 12.634 18.674", "S 10.107 10.107 18.955"]}}, "clean_slab_r2SCAN": {"work_function_eV": 4.56, "largest_move_from_the_crystal's_sites_ang": 0.03}, "rigid_opening_with_guests_r2SCAN": {"columns": ["opening_ang", "energy_J_per_m2", "traction_GPa"], "rows": ["0 | 0.0 | 0.88", "0.25 | 0.207 | 13.5", "0.45 | 0.52 | 16.9", "0.55 | 0.692 | 17.2", "0.65 | 0.864 | 16.9", "0.9 | 1.269 | 15.0", "1.4 | 1.876 | 9.37", "2.2 | 2.373 | 3.82", "apart | 2.654 | –"]}, "rigid_opening_clean_r2SCAN": {"columns": ["opening_ang", "energy_J_per_m2", "traction_GPa"], "rows": ["0 | 0.0 | 0.1", "0.25 | 0.249 | 17.7", "0.45 | 0.664 | 22.7", "0.58 | 0.967 | 23.5", "0.65 | 1.13 | 23.3", "0.9 | 1.684 | 20.7", "1.4 | 2.515 | 12.8", "2.2 | 3.167 | 4.8", "apart | 3.513 | –"]}, "run_times": ["r²SCAN relaxation of the crystal, in VASP (1 atoms): 227 s on 16 vCPUs (AMD EPYC).", "a search of cuts and their faces on the learned potential PET-MAD (8 atoms): 60 s on 16 vCPUs (AMD EPYC).", "r²SCAN relaxation of a slab, in VASP (8 atoms): 139 s on 16 vCPUs (AMD EPYC).", "r²SCAN relaxation of a slab, from a shake, in VASP (8 atoms): 301 s on 16 vCPUs (AMD EPYC).", "a search of faces in a wider cell on the learned potential PET-MAD (32 atoms): 388 s on 16 vCPUs (AMD EPYC).", "r²SCAN relaxation of a slab, in VASP, 2 runs (32 atoms): 767 to 788 s each on 32 vCPUs (AMD EPYC).", "r²SCAN relaxation of a slab, from a shake, in VASP (32 atoms): 2,096 s on 32 vCPUs (AMD EPYC).", "a search of a guest's sites on the learned potential PET-MAD (32 atoms): 75 s on 16 vCPUs (AMD EPYC).", "r²SCAN single point of the closed cell, in VASP, 3 runs (32 atoms): 554 to 689 s each on 32 vCPUs (AMD EPYC, Intel Xeon).", "r²SCAN single point of a slab, in VASP, 4 runs (32 atoms): 613 to 1,230 s each on 32 vCPUs (AMD EPYC).", "r²SCAN single point of a partly opened cut, in VASP, 14 runs (32 atoms): 385 to 800 s each on 32 vCPUs (AMD EPYC, Intel Xeon).", "PBEsol relaxation of the crystal, in VASP (1 atoms): 38 s on 16 vCPUs (AMD EPYC).", "PBEsol single point of the closed cell, in VASP, 2 runs (32 atoms): 482 to 557 s each on 32 vCPUs (AMD EPYC).", "PBEsol single point of a slab, in VASP, 4 runs (32 atoms): 492 to 586 s each on 32 vCPUs (AMD EPYC).", "PBEsol single point of a partly opened cut, in VASP, 2 runs (32 atoms): 398 to 432 s each on 32 vCPUs (AMD EPYC).", "RPBE relaxation of the crystal, in VASP (1 atoms): 43 s on 16 vCPUs (AMD EPYC).", "RPBE single point of the closed cell, in VASP, 2 runs (32 atoms): 410 to 787 s each on 32 vCPUs (AMD EPYC).", "RPBE single point of a slab, in VASP, 4 runs (32 atoms): 596 to 746 s each on 32 vCPUs (AMD EPYC).", "RPBE single point of a partly opened cut, in VASP, 2 runs (32 atoms): 307 to 452 s each on 32 vCPUs (AMD EPYC, Intel Xeon).", "r²SCAN+rVV10 single point of the closed cell, in VASP, 2 runs (32 atoms): 647 to 829 s each on 32 vCPUs (AMD EPYC, Intel Xeon).", "r²SCAN+rVV10 single point of a slab, in VASP, 4 runs (32 atoms): 817 to 994 s each on 32 vCPUs (AMD EPYC, Intel Xeon).", "r²SCAN+rVV10 single point of a partly opened cut, in VASP, 2 runs (32 atoms): 530 to 972 s each on 32 vCPUs (AMD EPYC, Intel Xeon).", "r²SCAN relaxation of the crystal with its guest, in VASP (32 atoms): 596 s on 32 vCPUs (Intel Xeon)."]}